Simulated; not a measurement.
{"subject": "Segregation of Cu to the (11-22)[1-100] symmetric tilt boundary of Ru (hcp)", "series": ["Guests at the (11-22)[1-100] symmetric tilt boundary of Ru (hcp), in which the guest changes", "Cu at the grain boundaries of Ru (hcp), in which the boundary changes", "Cu at the (11-22)[1-100] symmetric tilt boundary of hcp metals, in which the host changes"], "method": "Plane-wave PAW r²SCAN, at a cutoff of 450 eV, with no spin–orbit coupling, zero-point energy or entropy. The periodic cell has 176 sites and one guest for every 0.95 nm² of the boundary, 10.1 Å from its images. Its size is fixed, and its second boundary, whose atoms are held, is 12.7 Å away. The learned potential PET-MAD proposed forms at the boundary from 19 starts. r²SCAN relaxed 4 of those forms, mostly the likeliest to be lowest. The perfect crystal, in a cell of 96 sites, was searched likewise. The starts had the guest both on sites and in holes, and an atom that it replaces goes to the perfect crystal. A guest beside a vacancy wasn't tried, and a large one may lie lower there. Relaxations ran to 0.015 eV/Å, looser than the program's default, on 4 k-points with a Gaussian smearing of 0.25 eV. Each energy is a single point on 25 k-points, at a smearing of 0.15 eV, with a search for lower electronic states, extrapolated to no smearing. In those the program solves a few k-points and interpolates to the rest, which isn't its default, and the search's trials take a coarser mesh. The other cells' meshes are about as dense. The other methods are such single points on r²SCAN's lowest structures, scaled to their own volume of Ru: PBEsol (360 eV, lengths × 0.9954) and RPBE (360 eV, lengths × 1.0116). Neighbours are an element's atoms up to 1.25 times as far as its nearest. A segregation energy is a form's energy less that of the guest's lowest form in the perfect crystal, so a negative one means that the boundary binds it. Whether the guest would dissolve or precipitate isn't tested.", "known_errors": "In our tests on 14 cases in metals, twice the area moved the lowest segregation energy by 0.04 eV on average (6% of the mean size, and at most 0.20 eV), and the change in the work of separation by 0.05 eV on average (5% of the mean size, and at most 0.39 eV). Harder searches on other potentials found a form over 0.05 eV lower, in the bulk or at the boundary, in none of 40 random cases, and on the faces in 1 of 40.", "lab_check": "This sort missed its lab check, of segregation energies in metals. Differences between guests' enthalpies in one metal were off by 0.43 eV, or 139% of their measured size. The median of three of our higher-energy boundaries stood for a polycrystal. Ours is the lowest site's energy at 0 K, while a measurement is made hot, and averages over many sites.", "clean_boundary": {"method": "r²SCAN", "crystal": "hcp", "disorientation_deg": 64.8, "energy_J_m2": 0.768, "excess_volume_A": 0.13, "work_of_separation_J_m2": 6.07, "roomiest_hole_radius_A": 2.03, "roomiest_hole_radius_in_the_bulk_A": 1.89, "repeat_in_coincidence_cells": 1, "found_by": "A search of 2,347 trials on interatomic potentials, ranked by the learned PET-MAD, varied the grains' slide, the boundary's number of atoms and its repeat, at the crystal's composition. r²SCAN relaxed the lowest candidates, and this is the lowest of those that ended soundly, or the simplest that ties with it."}, "in_the_perfect_crystal": [{"form": "in place of Ru", "r²SCAN": {"site_without_the_guest": {"neighbours": "12 Ru at a mean 2.67 Å", "Voronoi_volume_A3": 13.5}, "guest_to_neighbours_A": {"Ru": [2.65, 2.65, 2.65, 2.65, 2.65, 2.65, 2.71, 2.71, 2.71, 2.71, 2.71, 2.71]}, "guest_Voronoi_volume_A3": 13.6, "largest_move_of_the_host_A": 0.02, "guest_Bader_charge_e": 0.07}}], "at_the_boundary": [{"form": "in place of Ru, 1.2 Å from the plane", "such_places_per_nm2": 16.92, "r²SCAN": {"site_without_the_guest": {"neighbours": "11 Ru at a mean 2.66 Å", "Voronoi_volume_A3": 13.8}, "guest_to_neighbours_A": {"Ru": [2.52, 2.6, 2.62, 2.62, 2.65, 2.66, 2.67, 2.67, 2.68, 2.75, 2.78]}, "guest_Voronoi_volume_A3": 13.8, "largest_move_of_the_host_A": 0.04, "guest_Bader_charge_e": 0.05}}, {"form": "in place of Ru, on the plane (the roomiest site)", "such_places_per_nm2": 8.46, "r²SCAN": {"site_without_the_guest": {"neighbours": "12 Ru at a mean 2.71 Å", "Voronoi_volume_A3": 14.2}, "guest_to_neighbours_A": {"Ru": [2.61, 2.69, 2.7, 2.7, 2.71, 2.72, 2.72, 2.72, 2.75, 2.75, 2.75, 2.75]}, "guest_Voronoi_volume_A3": 14.3, "largest_move_of_the_host_A": 0.02, "guest_Bader_charge_e": 0.07}}, {"form": "in place of Ru, 3.5 Å from the plane (the tightest site)", "such_places_per_nm2": 16.92, "r²SCAN": {"site_without_the_guest": {"neighbours": "12 Ru at a mean 2.67 Å", "Voronoi_volume_A3": 13.4}, "guest_to_neighbours_A": {"Ru": [2.63, 2.63, 2.63, 2.66, 2.66, 2.66, 2.67, 2.68, 2.69, 2.7, 2.72, 2.74]}, "guest_Voronoi_volume_A3": 13.5, "largest_move_of_the_host_A": 0.04, "guest_Bader_charge_e": 0.07}}, {"form": "in place of Ru, 2.3 Å from the plane", "such_places_per_nm2": 16.92, "r²SCAN": {"site_without_the_guest": {"neighbours": "12 Ru at a mean 2.68 Å", "Voronoi_volume_A3": 13.6}, "guest_to_neighbours_A": {"Ru": [2.63, 2.65, 2.66, 2.66, 2.66, 2.67, 2.69, 2.71, 2.72, 2.72, 2.72, 2.74]}, "guest_Voronoi_volume_A3": 13.7, "largest_move_of_the_host_A": 0.03, "guest_Bader_charge_e": 0.06}}], "cohesion": {"method": "The cell is parted at the weakest cut that was found for the clean boundary (others may be as weak) by 13 Å of vacuum, with a dipole correction, and relaxed. The change in the work of separation is the guest's energy on the faces less that in its lowest form at the boundary (Rice and Wang's measure), so a positive one strengthens it and a negative one embrittles it. This is ideal brittle parting, with no plasticity, and it matters only as far as the guest gathers there. r²SCAN relaxed 3 of the potential's forms on the faces.", "lab_check": "This sort passed its lab check, of the sign of a guest's effect on cohesion in metals. Most of those measurements are loose, and the size of the change is unchecked.", "doubts": ["Some of these results are doubtful; see the notes after them."], "with_the_guest_in_its_lowest_form_on_or_just_under_either_face": {"form": "in place of Ru, in the outermost plane of a face", "r²SCAN": {"site_without_the_guest": {"neighbours": "7 Ru at a mean 2.61 Å"}, "guest_to_neighbours_A": {"Ru": [2.58, 2.59, 2.6, 2.63, 2.64, 2.66, 2.67]}, "largest_move_of_the_host_A": 0.05, "guest_Bader_charge_e": 0.0, "change_in_work_function_eV": 0.0, "segregation_energy_eV": -1.21}, "change_in_work_of_separation_eV_per_guest": {"r²SCAN": -0.96, "PBEsol": -1.01, "RPBE": -0.95}, "at_this_coverage": {"r²SCAN": {"J_m2": -0.16, "percent_of_the_clean_work": -2.7}}, "agreement": "The methods agree on the sign. In r²SCAN, PBEsol and RPBE it lowers the work of separation of the boundary. They span 0.06 eV, or 6% of the largest."}, "with_the_guest_left_where_that_cut_finds_it": "the same form", "notes_on_the_results": {"doubts": ["In r²SCAN, on the faces, the cell without the guest is magnetic, which may be an artefact."]}}, "structure": {"about": "The lowest form at the boundary, relaxed in r²SCAN, in Å, from the guest outwards. The boundary is normal to z.", "cell": [[9.367, 5.048, 0.0], [0.0, 10.095, 0.0], [0.0, 0.0, 25.381]], "atoms": "Cu 0.00 0.00 0.00; Ru -0.01 0.01 2.52; Ru -0.78 1.12 -2.22; Ru -0.78 -2.50 0.06; Ru 1.53 1.85 -1.05; Ru 0.00 -1.42 -2.24; Ru -0.80 2.54 0.02; Ru 2.35 -0.69 -1.06; Ru 1.53 -1.78 1.28; Ru -2.35 -0.71 -1.06; Ru -2.32 0.73 1.29; Ru 2.35 0.73 1.29; Ru -0.81 -2.52 2.53; Ru -0.80 2.53 2.53; Ru 1.55 0.38 -3.34; Ru 1.54 -3.23 -1.03; Ru -3.14 1.82 -1.04; Ru 1.53 3.27 1.27; Ru -3.15 -1.79 1.28; Ru 0.00 3.63 -2.22; Ru 1.53 1.82 3.60; Ru -2.34 -0.70 3.60; Ru 2.35 -0.70 3.61; Ru -0.80 -0.35 -4.51; Ru -0.79 -3.94 -2.22; Ru -3.13 0.38 -3.35; Ru 2.33 -2.14 -3.34; Ru -2.35 -2.14 -3.34; Ru 3.89 1.11 -2.22; Ru 3.88 -2.51 0.03; Ru -3.15 -3.23 -1.04; Ru 3.88 2.54 0.04; Ru -4.68 0.02 0.04; Ru -3.15 3.26 1.29; Ru -0.79 1.10 4.78; Ru -0.01 -1.41 4.77; Ru -0.01 2.17 -4.50; Ru 2.33 2.91 -3.34; Ru -2.35 2.90 -3.35; Ru 0.00 -5.03 0.03; Ru 2.35 4.35 -1.05; Ru -2.34 -4.31 1.28; Ru 1.53 -3.23 3.61; Ru -3.15 1.83 3.61; Ru 3.87 -2.51 2.53; Ru 3.88 2.53 2.53; Ru -4.68 0.01 2.53; Ru 4.68 0.01 2.53; Ru -0.01 -2.87 -4.48; Ru 4.66 -1.42 -2.21; Ru -4.67 -1.42 -2.21; Ru 0.00 -5.04 2.53; Ru -3.15 -3.23 3.61; Ru 1.55 -1.06 -5.62; Ru 3.89 -0.35 -4.50; Ru -0.01 3.62 4.79; Ru 2.35 4.34 3.60; Ru 1.55 0.38 5.90; Ru -0.80 -3.95 4.79; Ru 2.33 1.46 -5.62; Ru 3.88 1.10 4.79; Ru -2.35 1.46 -5.62; Ru -2.33 -5.76 -1.03; Ru 2.35 5.79 1.29; Ru -3.13 -1.07 -5.62; Ru -3.13 -4.67 -3.34; Ru 1.55 5.43 -3.34; Ru -3.13 0.38 5.90; Ru 2.33 -2.14 5.91; Ru -2.35 -2.14 5.91; Ru -0.01 0.72 -6.78; Ru 4.68 -1.42 4.79; Ru 4.68 2.17 -4.50; Ru -4.68 -5.04 0.04; Ru 2.33 2.91 5.90; Ru -2.35 2.90 5.90; Ru 1.55 3.98 -5.62; Ru -0.79 -1.80 -6.78; Ru -0.79 -5.40 -4.50; Ru 2.33 -3.59 -5.63; Ru -2.35 -3.59 -5.63; Ru -0.79 -0.36 7.06; Ru -2.34 -5.75 3.60; Ru -0.01 2.17 7.07; Ru -0.79 3.25 -6.78; Ru 3.89 4.69 -4.50; Ru 4.68 3.62 4.79; Ru 3.89 6.15 -2.22; Ru -0.01 -2.88 7.07; Ru 3.89 -1.80 -6.78; Ru -0.01 -4.32 -6.79; Ru 3.89 -0.36 7.07; Ru -3.13 -4.66 5.91; Ru 1.55 5.43 5.90; Ru 2.33 0.00 -7.90; Ru -2.35 0.00 -7.90; Ru 4.67 0.72 -6.78; Ru 1.55 -1.07 8.19; Ru 1.54 -2.52 -7.90; Ru 1.55 2.53 -7.90; Ru 3.89 3.25 -6.78; Ru 2.33 1.46 8.19; Ru -2.35 1.46 8.19; Ru 3.88 6.15 4.79; Ru 4.67 2.17 7.07; Ru -3.13 -1.07 8.19; Ru -3.14 2.52 -7.90; Ru -3.14 -2.52 -7.90; Ru -3.13 -6.11 -5.62; Ru -0.79 -5.40 7.06; Ru 0.01 -0.72 -9.09; Ru 1.55 3.98 8.19; Ru 2.33 -3.59 8.19; Ru -2.35 -3.59 8.19; Ru -0.81 1.80 -9.08; Ru 3.89 4.69 7.06; Ru -0.01 0.72 9.35; Ru -0.79 -1.81 9.35; Ru 2.33 5.05 -7.90; Ru -2.35 -5.05 -7.90; Ru -0.81 -3.25 -9.08; Ru 4.68 7.22 -4.50; Ru -0.79 3.24 9.35; Ru 3.87 1.80 -9.08; Ru 4.67 5.77 -6.78; Ru 0.01 4.32 -9.08; Ru -4.68 -0.72 -9.08; Ru 3.89 -1.80 9.35; Ru -0.01 -4.33 9.35; Ru 1.54 1.09 -10.16; Ru 4.67 0.72 9.35; Ru 2.34 -1.43 -10.16; Ru -2.34 -1.43 -10.16; Ru 3.89 3.24 9.35; Ru -3.13 -6.12 8.19; Ru -3.15 1.09 -10.16; Ru 2.33 0.00 10.47; Ru -2.35 0.00 10.47; Ru 1.55 2.52 10.47; Ru 1.55 -2.52 10.47; Ru 1.54 -3.96 -10.16; Ru 2.34 3.62 -10.16; Ru -2.34 3.62 -10.16; Ru 4.67 7.22 7.07; Ru -3.14 -2.52 10.47; Ru -3.14 2.52 10.47; Ru -3.15 -3.96 -10.16; Ru -0.81 0.36 -11.41; Ru 0.01 -2.17 -11.41; Ru 0.01 -0.72 11.65; Ru -4.68 -5.77 -9.09; Ru 0.01 2.88 -11.41; Ru -0.81 1.80 11.65; Ru 2.33 5.05 10.47; Ru -2.35 -5.05 10.47; Ru 4.67 5.77 9.35; Ru 3.87 6.85 -9.08; Ru 3.87 0.36 -11.41; Ru -0.81 -3.25 11.65; Ru -0.81 -4.69 -11.41; Ru 3.87 1.80 11.65; Ru 0.01 4.33 11.65; Ru -4.68 -2.17 -11.41; Ru -4.68 -0.72 11.65; Ru 1.54 1.09 -12.66; Ru 2.34 -1.43 -12.66; Ru -2.34 -1.43 -12.66; Ru -3.15 1.09 -12.66; Ru 3.87 5.41 -11.41; Ru 1.54 -3.96 -12.66; Ru 2.34 3.62 -12.66; Ru -2.34 3.62 -12.66; Ru -3.15 -3.96 -12.66; Ru -4.68 -5.77 11.65; Ru 3.87 6.85 11.65; Ru -4.68 -7.21 -11.41"}, "run_times": ["relaxations with the learned potential PET-MAD, which propose the guest's sites, 3 runs (96 to 176 atoms): 167 to 236 s each on 16 vCPUs (AMD EPYC).", "r²SCAN relaxation, 4 runs (96 to 176 atoms): 79 to 297 s each on 8 vCPUs (AMD EPYC).", "r²SCAN single point, with a search for lower electronic states, in the DFT code, 2 runs (96 atoms): 659 to 863 s each on 8 vCPUs (AMD EPYC).", "PBEsol stresses of the perfect crystal, for its lattice, in the DFT code (2 atoms): 13 s on 16 vCPUs (AMD EPYC).", "PBEsol single point, with a search for lower electronic states, in the DFT code, 2 runs (96 atoms): 295 to 417 s each on 8 vCPUs (AMD EPYC).", "RPBE stresses of the perfect crystal, for its lattice, in the DFT code (2 atoms): 13 s on 16 vCPUs (AMD EPYC).", "RPBE single point, with a search for lower electronic states, in the DFT code, 2 runs (96 atoms): 255 to 420 s each on 8 vCPUs (AMD EPYC).", "r²SCAN relaxation, 9 runs (176 to 177 atoms): 12 to 209 s each on one H200.", "r²SCAN relaxation (176 atoms): 197 s on 16 vCPUs (Intel Xeon).", "r²SCAN single point, with a search for lower electronic states, in the DFT code, 8 runs (176 to 177 atoms): 58 to 324 s each on one H200.", "PBEsol single point, with a search for lower electronic states, in the DFT code, 4 runs (176 atoms): 25 to 32 s each on one H200.", "RPBE single point, with a search for lower electronic states, in the DFT code, 4 runs (176 atoms): 28 to 32 s each on one H200.", "r²SCAN relaxation, in which at least one calculation stopped for want of memory, 4 runs: 288 to 5,918 s each on 16 vCPUs (AMD EPYC)."]}